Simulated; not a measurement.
{"formula": "CaPdPtGe2", "space_group": "P4/nmm", "property": "orbital make-up of the electronic states", "method": {"name": "r²SCAN, with Löwdin's projections of the states", "program": "our DFT code", "known_error": "In our tests on 61 crystals, our DFT code and VASP agreed within 0.05 eV on a centre and 1 point on a share nine times in ten, but another choice of orbitals often changes a share by 10 to 60% of itself, and typically moves a centre by 0.1 eV, or by 0.3 for an early metal's d and 0.7 for a metal's p."}, "notes": ["Our DFT code projects the states on free atoms' orbitals, made orthogonal by Löwdin's method, and our own script averages over energy, so counts and shares are approximate.", "A shell's centre is the mean energy of the middle 80% of its filled states, over all its element's atoms, and its marks are the means around their 10% and 90% points. Its count includes its share of the bonds, so a formally empty shell has one too.", "Energies are from the Fermi level, and states are counted down to −12 eV, or −17 for Ge 4s and Ge 4p. A shell may have gaps between its marks, so its centre is a mean and needn't be a level. Weight in a distant band can pull a mark far out, and the centre too.", "Densities of states are of both spins, and are converged to about 5%, except beside narrow peaks and in dips. Those at the Fermi level are averaged over about 0.1 eV, so beside a steep edge they take in its tail.", "The rest of the states lies in shells that aren't named, such as most elements' outer s, or in no orbital, as between the atoms. Most metals' empty p shells aren't projected on, so their neighbours' counts and shares take in part of that weight.", "The empty d shell of Ca is projected on for the shares, and not for the counts.", "The d shell of Ca is wide enough to take in part of the neighbours' states, so its weight at the Fermi level can be too high.", "These states are calculated without spin–orbit coupling, which would split Pt 5d."], "structure": {"origin_choice": 2, "cell": {"a": 4.323, "c": 10.055}, "sites": [["Ca", "2c", 0.25, 0.25, 0.2529], ["Pd", "2a", 0.75, 0.25, 0], ["Pt", "2c", 0.25, 0.25, 0.6267], ["Ge", "2b", 0.75, 0.25, 0.5], ["Ge", "2c", 0.25, 0.25, 0.8718]], "relaxed_in": "r²SCAN", "starting_structure": "a guess, made by putting other elements into another crystal's structure, and relaxing or resizing it with learned potentials"}, "values": {"filled_shells": {"Pd 4d": {"electrons_per_atom": 9.3, "centre_eV": -3.54, "lower_mark_eV": -5.1, "upper_mark_eV": -2.0}, "Pt 5d": {"electrons_per_atom": 9.0, "centre_eV": -4.12, "lower_mark_eV": -6.0, "upper_mark_eV": -2.1}, "Ge 4s": {"electrons_per_atom": 1.5, "centre_eV": -9.03, "lower_mark_eV": -11.1, "upper_mark_eV": -2.5}, "Ge 4p": {"electrons_per_atom": 3.0, "centre_eV": -3.57, "lower_mark_eV": -6.5, "upper_mark_eV": -0.5}}, "states_at_the_fermi_level_per_eV_per_atom": 0.43, "mean_states_per_eV_per_atom_in_ranges_from_the_fermi_level": {"−1.5 to 0 eV": 0.44, "−0.3 to 0 eV": 0.5, "0 to 0.3 eV": 0.4, "0 to 1.5 eV": 0.38}, "shares_at_the_fermi_level_percent": {"Ge 4p": 43, "Ca 3d": 16, "Pd 4d": 15, "Pt 5d": 11, "Ge 4s": 5, "the rest": 9}, "states_at_the_fermi_level_per_eV_per_atom_of_its_element": {"Ca 3d": 0.35, "Pd 4d": 0.33, "Pt 5d": 0.25, "Ge 4s": 0.056, "Ge 4p": 0.46}}, "ground_state": {"method": "r²SCAN", "program": "our DFT code", "energy_above_hull_meV_per_atom": 0, "magnetic_order": "none"}, "notes_on_the_results": {"notes": ["Within 1.5 eV of the Fermi level the density of states, per eV and atom and averaged over about 0.1 eV, is highest (0.59) at −0.55 eV. Within 1.5 eV of the Fermi level it is lowest (0.23) at the upper end of that range."]}, "run_times": {"this_property": ["Our DFT code, r²SCAN single point with density of states, 2 runs (10 atoms, 256 k-points, 1,575-point k-mesh for the density of states): 17 s each on 16 vCPUs (AMD EPYC).", "Of these, the runs added for the analysis of the shells (methods run: r²SCAN) used 4.5 vCPU-minutes.", "Of these, the runs added for the analysis of the Fermi level (methods run: r²SCAN) used 4.5 vCPU-minutes.", "A calculation may also rest on runs that weren't added for it."]}}